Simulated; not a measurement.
{"formula": "K7NaZn2O6", "space_group": "P-1", "property": "Bader charges", "method": {"name": "r²SCAN, with Bader's analysis of the density", "program": "our DFT code", "known_error": "In our tests on over 100 crystals, our DFT code's and VASP's mean charges of an element differed by 0.01 e in the median, and by about 0.3 e at most, in perchlorates, where our DFT code's match a calculation with all the electrons."}, "notes": ["A Bader charge is not an oxidation state: in a salt it's usually smaller, and in an alloy it also counts how the atoms share the space.", "Our own script averages the atoms' charges, and gives any maximum of the density on a bond between two like atoms of a non-metal or metalloid to those atoms.", "The remaining notes are on the crystal's structure and ground state.", "The gap of an oxide of Zn, Cd, In or tetravalent Sn in r²SCAN is often half the real one."], "values": {"mean_charges_e": {"K": 0.8, "Na": 0.84, "Zn": 1.02, "O": -1.41}, "mean_basin_volumes_Å3": {"K": 20.2, "Na": 9.2, "Zn": 14.6, "O": 19.6}}, "structure": {"cell": {"a": 6.78, "b": 8.967, "c": 10.886, "alpha": 106.58, "beta": 90.64, "gamma": 109.18}, "sites": [["K", "2i", 0.0016, 0.3665, 0.313], ["K", "2i", 0.0025, 0.007, 0.3039], ["K", "2i", 0.0591, 0.8435, 0.0186], ["K", "2i", 0.2791, 0.5619, 0.0902], ["K", "2i", 0.4516, 0.1656, 0.5953], ["K", "2i", 0.4828, 0.6427, 0.63], ["K", "2i", 0.4978, -0.0002, 0.8054], ["Na", "2i", 0.199, 0.3924, 0.7845], ["Zn", "2i", 0.0814, 0.7574, 0.4394], ["Zn", "2i", 0.4182, 0.2492, 0.058], ["O", "2i", 0.164, 0.7584, 0.2728], ["O", "2i", 0.2106, 0.3326, 0.5504], ["O", "2i", 0.2175, 0.178, 0.1665], ["O", "2i", 0.2796, 0.8422, 0.5863], ["O", "2i", 0.2919, 0.6796, 0.8844], ["O", "2i", 0.3228, 0.2466, 0.8916]], "relaxed_in": "r²SCAN", "starting_structure": "a guess, made by putting other elements into another crystal's structure, and relaxing or resizing it with learned potentials"}, "ground_state": {"method": "r²SCAN", "program": "our DFT code", "energy_above_hull_meV_per_atom": 0, "magnetic_order": "none"}, "run_times": {"this_property": ["Our DFT code, r²SCAN single point with Bader charges (32 atoms, 72 k-points): 35 s on 16 vCPUs (Intel Xeon)."]}}